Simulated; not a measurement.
{"formula": "TlHP2O6", "space_group": "P-1", "property": "band gap", "method": {"name": "HSE06, without phonons or spin–orbit coupling, but for the values that name the coupling", "program": "dft", "known_error": "In our tests on 56 compounds of Tl, Pb or Bi, HSE06 without spin–orbit coupling missed the measured gap by 0.5 eV on average, and was usually too wide."}, "notes": ["HSE06's band edges were sought on its k-mesh, at points where the ground state's bands lie at or near their edges, and where its own levels pointed to a narrower gap. So a place that symmetry doesn't fix is usually taken from those bands, and is only rough.", "The change that spin–orbit coupling makes to the gap is from HSE06 made self-consistent with it.", "In our tests on 16 gaps under 4 eV, HSE06 with the coupling was 0.2 eV narrower than measured on average, and it can be 1 eV narrower in an ionic crystal.", "Coordinates of k are in the reciprocal axes of the conventional cell."], "caution": "The crystal's structure or ground state is in some doubt; see the notes after the results.", "values": {"band_gap_eV": 5.58, "gap_type": "indirect", "valence_top_at": "near k = (−0.37, 0.04, 0.35)", "conduction_bottom_at": "near k = (−0.02, 0.28, 0.41)", "least_direct_gap_eV": 5.88, "least_direct_gap_at": "near k = (0, 0.2, −0.5)", "band_gap_with_spin_orbit_eV": 5.39, "least_direct_gap_with_spin_orbit_eV": 5.69}, "structure": {"cell": {"a": 4.604, "b": 7.179, "c": 10.323, "alpha": 105.5, "beta": 112.65, "gamma": 89.67}, "sites": [["Tl", "2i", 0.1689, 0.1976, 0.4181], ["H", "2i", 0.1628, 0.7125, 0.8987], ["P", "2i", 0.0415, 0.6656, 0.2387], ["P", "2i", 0.5475, 0.164, 0.865], ["O", "2i", 0.0435, 0.5394, 0.7732], ["O", "2i", 0.245, 0.2593, 0.8797], ["O", "2i", 0.1495, 0.8117, 0.3853], ["O", "2i", 0.473, -0.0212, 0.7485], ["O", "2i", 0.2976, 0.6637, 0.168], ["O", "2i", 0.2401, 0.8428, 0.9809]], "relaxed_in": "r²SCAN", "starting_structure": "a guess, made by putting other elements into another crystal's structure, and relaxing or resizing it with learned potentials"}, "ground_state": {"method": "r²SCAN", "program": "dft", "energy_above_hull_meV_per_atom": 0, "band_gap_eV": 4.82, "band_gap_with_spin_orbit_eV": 4.6, "magnetic_order": "none"}, "notes_on_the_results": {"notes": ["The remaining notes are on the crystal's structure and ground state.", "The crystal's relaxation moved far from the starting structure."]}, "run_times": {"this_property": ["HSE06 single point with band energies, 2 runs (20 atoms): 15 s (24 k-points, bands at 8 k-points) and 20 s (18 k-points, bands at 5 k-points) on 16 vCPUs.", "HSE06+SOC single point with band energies (20 atoms, 18 k-points, bands at 5 k-points): 64 s on 16 vCPUs (AMD EPYC).", "Together these used 26 vCPU-minutes."]}}